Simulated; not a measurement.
{"subject": "a clean grain boundary", "material": "RuAl (CsCl type)", "boundary": "Σ19 (331)[1-10] symmetric tilt boundary", "method": "Plane-wave PAW DFT in our DFT code, at 0 K, without vibrations or spin–orbit coupling. The cell is a periodic bicrystal of 140 atoms, with two equivalent boundaries about 12 Å apart. r²SCAN relaxed its atoms (to 0.01 eV/Å, from a shaken start in place of the program's test for saddles) and its third vector, with the other two held at r²SCAN's bulk lattice. The boundary's energy is the bicrystal's excess over the perfect crystal, on the same k-points in the plane. The work of separation is the energy to part one boundary into two faces in the same repeat, so it has no plastic work and no larger reconstruction. The faces are as the cut leaves them, and may keep part of the boundary. r²SCAN relaxed the faces on a coarser mesh, and their energy is on the bicrystal's. The values in PBEsol and RPBE are single points on r²SCAN's structures, scaled evenly to each method's own bulk volume. The bicrystal's mesh has 44 k-points, a Gaussian smearing of 0.15 eV is extrapolated to none, and the smooth cutoff's middle is 450 eV in r²SCAN, 450 eV in PBEsol and 450 eV in RPBE. The search for lower electronic states was on for these energies.", "search": "Potentials only proposed the structures. 1,424 trials, many with annealing, varied the grains' slide and the boundary's number of atoms, in repeats of up to 2 coincidence cells, at the crystal's own composition. Most ran on the learned potential NEP89, and the learned potential PET-MAD ranked the best. The first two searches, which were independent, ended on the same energy. r²SCAN relaxed 6 candidates, and this is the lowest that ended soundly, or the simplest within 0.003 J/m² plus 0.7% of it. The cut is the weakest that the potential found among 125 flat and wavy ones, with the two weakest compared in r²SCAN.", "lab_check": "Our energies of conducting compounds' boundaries have no lab check, as we found no usable measurement.", "our_tests": "These are of samples from all our crystals. Of 62 boundaries searched again, about three times as long and from other seeds, 4 fell by 3 to 5% in energy and no other by over 1%. In 30, grains 1.7 times as thick changed the energy by 1.3% on average (at most 6.5%), and the excess volume by 0.03 Å (10% of its mean). Relaxing 13 again, with no symmetry and the program's own tolerances and test for saddles, left 12 within 0.5%, while one grain of the other transformed. On six, VASP's r²SCAN was within 3% of our DFT code's in the work of separation, and in the energy within 4%, or 0.003 J/m² for a twin of 0.02.", "doubts": ["Its work of separation is an upper bound, as a larger repeat or a further search may find a weaker cut."], "geometry": {"relation": "The upper grain is the lower one turned by 180° about the boundary's normal.", "disorientation_deg": 26.5, "lower_grain's_directions": {"x": "[1-10]", "y": "[11-6]"}, "r²SCAN_lattice_constants_A": [2.983, 2.983, 2.983], "in_series": ["symmetric tilt about [1-10], at 153.5° (the tilt angle, which is 0° on (001))"]}, "boundary_energy_J_m2": {"r²SCAN": 1.684, "PBEsol": 1.682, "RPBE": 1.498}, "work_of_separation_J_m2": {"r²SCAN": 3.61, "PBEsol": 3.83, "RPBE": 3.03}, "agreement": "The methods agree on the sign of the boundary's energy, and span 11% of r²SCAN's value. The methods agree on the sign of the work of separation, and span 22% of r²SCAN's value.", "r²SCAN_form": {"about": "A bond joins unlike atoms within 3.23 Å, so any between like atoms go uncounted. An atom is disturbed if its nearest shells, of twelve or more atoms, lie, as a root mean square, over a tenth of the shortest bond from their places in either grain. A hole's radius is the distance from its middle to the nearest nucleus. Counts are for one boundary.", "excess_volume_A3_per_A2": 0.35, "repeat_in_coincidence_cells": 2, "repeat's_area_A2": 77.6, "the_boundary's_plane_is": "no mirror or glide plane", "disturbed_atoms_per_nm2": 36.1, "net_bonds_missing_per_nm2": 18.0, "bonds_cut_in_separation_per_nm2": 20.6, "shortest_distances_A": {"bicrystal": {"Al–Al": 2.48, "Al–Ru": 2.33, "Ru–Ru": 2.31}, "bulk": {"Al–Al": 2.98, "Al–Ru": 2.58, "Ru–Ru": 2.98}}, "roomiest_hole's_radius_A": {"bicrystal": 2.16, "bulk": 1.67}}, "r²SCAN_sites": {"about": "The 12 most disturbed of the boundary's unlike sites, and then the bulk's.", "columns": ["element", "height_over_the_boundary_A", "in_each_repeat", "bonds", "shortest_bond_A", "mean_bond_A", "voronoi_volume_A3"], "rows": [["Ru", -0.94, 1, 4, 2.46, 2.72, 13.8], ["Al", 0.28, 1, 6, 2.38, 2.46, 12.9], ["Al", 0.32, 1, 6, 2.33, 2.46, 12.9], ["Al", -0.87, 1, 6, 2.42, 2.58, 14.2], ["Al", 1.61, 1, 6, 2.4, 2.52, 13.5], ["Ru", -0.95, 1, 6, 2.52, 2.64, 14.7], ["Ru", -0.97, 1, 6, 2.52, 2.63, 14.7], ["Ru", 0.52, 1, 7, 2.63, 2.76, 16.2], ["Ru", 0.54, 1, 7, 2.63, 2.76, 16.2], ["Al", 1.44, 1, 7, 2.46, 2.55, 14.3], ["Ru", 0.29, 1, 8, 2.52, 2.57, 13.5], ["Ru", 0.28, 1, 8, 2.52, 2.57, 13.5], ["Ru", "bulk", null, 8, 2.58, 2.58, 13.3], ["Al", "bulk", null, 8, 2.58, 2.58, 13.3]]}, "r²SCAN_other_forms": [{"repeat_in_coincidence_cells": 2, "boundary_energy_J_m2": 1.691, "excess_volume_A3_per_A2": 0.32}, {"repeat_in_coincidence_cells": 2, "boundary_energy_J_m2": 1.702, "excess_volume_A3_per_A2": 0.31}], "r²SCAN_structure": {"about": "The relaxed bicrystal, in Cartesian Å. One boundary lies at z = 12.33, and the other at about 0.", "cell": [[8.437, 0.0, 0.0], [2.109, 9.194, 0.0], [0.0, 0.0, 24.654]], "atoms": ["Ru 7.38 3.15 0.28", "Al 1.06 4.57 0.28", "Ru 3.16 3.13 0.29", "Al 5.26 4.60 0.32", "Al 5.28 1.69 0.38", "Al 1.05 1.68 0.40", "Ru 9.42 9.19 0.52", "Ru 5.33 9.19 0.54", "Al 3.16 7.86 1.44", "Al 7.38 7.93 1.61", "Ru 9.47 6.53 1.68", "Ru 5.29 6.53 1.71", "Al 3.16 4.98 2.10", "Al 7.38 4.99 2.10", "Ru 1.05 3.51 2.41", "Ru 5.27 3.51 2.42", "Al 7.39 2.06 2.60", "Al 3.15 2.06 2.63", "Ru 1.05 0.65 2.91", "Ru 5.27 0.71 2.97", "Al 9.49 8.45 3.34", "Al 5.27 8.45 3.36", "Ru 3.16 6.93 3.74", "Ru 7.38 6.92 3.80", "Al 9.50 5.47 4.07", "Al 5.26 5.47 4.11", "Ru 7.38 4.01 4.43", "Ru 3.16 4.01 4.44", "Al 1.06 2.52 4.75", "Al 5.27 2.56 4.80", "Ru 7.38 1.13 5.04", "Ru 3.16 1.12 5.08", "Al 3.16 8.89 5.42", "Al 7.38 8.90 5.44", "Ru 9.49 7.43 5.74", "Ru 5.27 7.44 5.79", "Al 3.16 5.98 6.12", "Al 7.38 5.96 6.16", "Ru 1.06 4.46 6.42", "Ru 5.27 4.51 6.49", "Al 7.37 3.03 6.79", "Al 3.17 3.03 6.82", "Ru 1.05 1.61 7.17", "Ru 5.27 1.61 7.18", "Al 7.38 0.18 7.42", "Al 3.16 0.16 7.53", "Ru 3.14 7.92 7.88", "Ru 7.41 7.91 7.89", "Al 9.49 6.35 8.01", "Al 5.28 6.48 8.15", "Ru 3.17 4.99 8.49", "Ru 7.38 4.97 8.50", "Al 1.06 3.55 8.88", "Al 5.27 3.53 8.89", "Ru 3.16 2.11 9.25", "Ru 7.39 2.08 9.25", "Al 5.23 0.62 9.56", "Al 1.10 0.62 9.56", "Ru 9.49 8.22 9.81", "Ru 5.27 8.35 10.05", "Al 7.32 6.92 10.24", "Al 3.22 6.92 10.24", "Ru 9.49 5.63 10.46", "Ru 5.27 5.50 10.50", "Al 3.15 4.06 10.87", "Al 7.40 4.09 10.89", "Ru 0.94 2.44 11.36", "Ru 5.40 2.42 11.37", "Ru 7.38 0.72 11.39", "Al 3.17 1.13 11.46", "Ru 3.17 6.05 12.61", "Al 9.49 4.62 12.61", "Ru 7.38 6.07 12.62", "Al 5.28 4.60 12.64", "Al 5.27 7.50 12.71", "Al 9.50 7.51 12.73", "Ru 1.12 0.01 12.85", "Ru 5.22 0.01 12.87", "Al 7.38 1.33 13.77", "Al 3.17 1.26 13.94", "Ru 1.08 2.66 14.01", "Ru 5.25 2.66 14.04", "Al 7.39 4.21 14.42", "Al 3.16 4.21 14.43", "Ru 9.50 5.69 14.74", "Ru 5.27 5.69 14.75", "Al 3.16 7.14 14.93", "Al 7.39 7.14 14.96", "Ru 9.49 8.54 15.24", "Ru 5.28 8.49 15.30", "Al 1.06 0.75 15.66", "Al 5.28 0.74 15.69", "Ru 7.38 2.26 16.06", "Ru 3.17 2.27 16.13", "Al 1.05 3.73 16.40", "Al 5.28 3.72 16.43", "Ru 3.17 5.18 16.76", "Ru 7.39 5.19 16.77", "Al 9.49 6.68 17.08", "Al 5.28 6.63 17.13", "Ru 3.16 8.07 17.37", "Ru 7.39 8.08 17.40", "Al 7.39 0.31 17.75", "Al 3.17 0.30 17.77", "Ru 1.06 1.77 18.07", "Ru 5.28 1.76 18.12", "Al 7.38 3.22 18.45", "Al 3.17 3.23 18.48", "Ru 9.49 4.73 18.75", "Ru 5.28 4.69 18.81", "Al 3.17 6.16 19.12", "Al 7.38 6.16 19.15", "Ru 9.50 7.58 19.50", "Ru 5.27 7.59 19.51", "Al 3.17 9.01 19.75", "Al 7.38 9.04 19.86", "Ru 7.41 1.28 20.21", "Ru 3.14 1.28 20.22", "Al 1.06 2.84 20.34", "Al 5.27 2.72 20.48", "Ru 7.38 4.21 20.82", "Ru 3.17 4.23 20.83", "Al 9.49 5.64 21.21", "Al 5.27 5.67 21.22", "Ru 7.39 7.08 21.58", "Ru 3.16 7.11 21.58", "Al 5.32 8.58 21.88", "Al 9.45 8.58 21.88", "Ru 1.05 0.97 22.14", "Ru 5.27 0.84 22.38", "Al 3.22 2.28 22.57", "Al 7.32 2.27 22.57", "Ru 1.05 3.56 22.79", "Ru 5.28 3.69 22.83", "Al 7.40 5.13 23.20", "Al 3.15 5.10 23.22", "Ru 9.60 6.75 23.69", "Ru 5.15 6.78 23.70", "Ru 3.16 8.47 23.72", "Al 7.38 8.06 23.79"]}, "notes_on_the_results": {"doubts": ["In r²SCAN and RPBE the cleaved cell is spin-polarised."]}, "run_times": ["search for the boundary's low forms, on the learned potential NEP89 (in LAMMPS) and the learned potential PET-MAD, 2 runs: 724 to 806 s each on 16 vCPUs (AMD EPYC).", "r²SCAN relaxation of the bulk, in our DFT code (2 atoms): 21 s on 16 vCPUs (AMD EPYC).", "r²SCAN relaxation of one form of the boundary, with single points of it and of the perfect crystal, in our DFT code, 3 runs (140 to 148 atoms): 269 to 314 s each on 32 vCPUs (AMD EPYC).", "r²SCAN relaxation of one form of the boundary, with single points of it and of the perfect crystal, in our DFT code, 3 runs (68 to 72 atoms): 133 to 220 s each on 16 vCPUs (AMD EPYC).", "r²SCAN single points of the bicrystal and the perfect crystal, in our DFT code, 3 runs (140 to 148 atoms): 1,098 to 1,460 s each on 32 vCPUs (AMD EPYC).", "search for the weakest cut, on the learned potential PET-MAD (140 atoms): 110 s on 16 vCPUs (AMD EPYC).", "r²SCAN relaxation and single point of the cleaved cell, in our DFT code, 2 runs (140 atoms): 2,076 to 2,087 s each on 32 vCPUs (AMD EPYC).", "PBEsol relaxation of the bulk, in our DFT code (2 atoms): 11 s on 16 vCPUs (AMD EPYC).", "PBEsol single points of the bicrystal and the perfect crystal, in our DFT code (140 atoms): 674 s on 32 vCPUs (AMD EPYC).", "PBEsol single point of the cleaved cell, in our DFT code (140 atoms): 582 s on 32 vCPUs (AMD EPYC).", "RPBE relaxation of the bulk, in our DFT code (2 atoms): 16 s on 16 vCPUs (AMD EPYC).", "RPBE single points of the bicrystal and the perfect crystal, in our DFT code (140 atoms): 659 s on 32 vCPUs (AMD EPYC).", "RPBE single point of the cleaved cell, in our DFT code (140 atoms): 326 s on 32 vCPUs (AMD EPYC)."]}